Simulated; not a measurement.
{"material": "amorphous Ge₁₂Sb₇Te₈₁", "family": "chalcogenide glasses", "design": {"Ge": 12, "As": 0, "Sb": 7, "Si": 0, "Ga": 0, "chalcogens": {"Te": 100}}, "nominal_atomic_percent": {"Ge": 12, "Sb": 7, "Te": 81.0}, "method": "One small cell of this glass, which a learned potential quenched from the melt. r²SCAN-D3 in the DFT code relaxed the atoms without spin, in a cell whose volume the potential had set, and HSE06 was run on the result. A gap lies between a cell's highest filled and lowest empty levels at Γ. The gap without tail states leaves about four orbitals per hundred atoms out of each band. The formation energy is from the elements' crystals, with no correction. The quench is many orders of magnitude faster than any real melt's, and the glass has no hydrogen or pores, so a deposited film may be denser or lighter. This composition may crystallise or unmix when it is really melted. In tests r²SCAN-D3 lowered the potential's resting cells by 20 to 75 meV/atom, so the potential's structures are approximate.", "check_against_measurements": "None of these values has been checked against measurements.", "atoms_in_the_cell": {"Ge": 9, "Sb": 6, "Te": 65}, "shows_crystalline_order": false, "formation_energy_ev_per_atom": 0.06, "r2scan_gap_ev": 0.299, "r2scan_gap_without_tail_states_ev": 0.939, "hse06_gap_ev": 0.45, "hse06_gap_without_tail_states_ev": 1.229, "relaxation": {"converged": true, "steps": 54, "energy_change_ev": -4.492, "largest_force_left_ev_per_angstrom": 0.044}, "structure_from_the_learned_potential": {"cubic_cell_side_angstrom": 14.181, "positions_angstrom": {"Ge": [[12.129, 3.872, 0.118], [12.528, 8.541, 7.509], [11.952, 4.774, 7.261], [6.526, 8.083, 0.356], [1.323, 2.48, 1.385], [12.812, 3.449, 3.846], [9.005, 3.962, 3.409], [6.893, 2.907, 6.906], [13.088, 5.443, 10.615]], "Sb": [[4.014, 2.212, 9.565], [5.053, 7.729, 10.577], [2.901, 9.129, 1.952], [6.527, 0.601, 1.937], [7.749, 10.873, 3.776], [9.357, 6.454, 12.27]], "Te": [[3.719, 6.436, 2.277], [11.235, 5.274, 2.767], [7.373, 3.104, 9.534], [10.059, 12.305, 4.568], [8.295, 0.781, 6.172], [4.933, 10.158, 0.203], [12.512, 11.785, 9.723], [1.782, 13.545, 7.167], [14.121, 12.49, 12.629], [0.75, 4.853, 4.625], [7.875, 13.473, 11.987], [13.939, 8.04, 3.782], [6.005, 6.093, 12.866], [4.303, 2.619, 6.785], [1.936, 7.864, 12.255], [13.123, 1.503, 2.017], [2.56, 1.926, 13.284], [11.488, 2.583, 5.925], [11.053, 10.711, 7.6], [6.651, 1.482, 13.023], [0.466, 8.628, 0.236], [10.929, 6.927, 6.223], [5.078, 3.087, 2.467], [13.42, 2.572, 12.117], [9.572, 3.033, 13.597], [10.624, 13.187, 0.833], [1.572, 12.486, 0.763], [11.125, 1.185, 11.507], [7.624, 11.585, 7.894], [4.954, 12.502, 7.728], [8.102, 0.378, 9.281], [7.007, 9.801, 11.067], [0.601, 8.971, 6.244], [5.879, 13.566, 4.598], [6.418, 6.406, 8.434], [7.75, 4.943, 5.502], [0.368, 4.912, 7.434], [2.303, 10.948, 10.629], [9.097, 1.334, 3.207], [9.105, 8.636, 0.09], [11.888, 10.259, 3.567], [3.281, 12.608, 3.824], [1.89, 5.022, 12.59], [3.922, 13.716, 13.937], [10.749, 4.622, 9.56], [13.117, 8.168, 10.001], [3.321, 9.052, 8.496], [4.368, 7.068, 6.707], [9.404, 8.585, 10.376], [1.335, 1.069, 9.303], [4.464, 12.63, 10.5], [13.381, 13.46, 6.022], [7.825, 4.56, 1.125], [7.421, 9.37, 6.275], [11.875, 11.16, 13.615], [8.04, 12.12, 0.823], [3.082, 4.88, 9.993], [9.333, 8.479, 3.11], [3.785, 10.023, 4.654], [12.137, 6.41, 13.066], [12.066, 0.212, 8.915], [6.4, 7.273, 2.858], [14.119, 12.104, 3.663], [0.853, 5.074, 1.344], [2.804, 1.838, 3.435]]}}, "structure_relaxed_by_dft": {"cubic_cell_side_angstrom": 14.181, "positions_angstrom": {"Ge": [[12.156, 3.896, 0.389], [12.77, 8.49, 7.182], [11.893, 4.786, 7.396], [6.504, 8.144, 14.174], [1.483, 2.369, 1.512], [12.85, 3.476, 4.028], [8.916, 4.08, 3.182], [6.799, 3.234, 6.846], [13.094, 4.678, 10.926]], "Sb": [[3.71, 1.631, 9.394], [5.402, 8.365, 10.49], [2.849, 9.123, 1.637], [6.667, 0.691, 2.104], [7.745, 11.487, 4.06], [9.526, 6.48, 11.93]], "Te": [[3.67, 6.383, 1.771], [11.29, 5.24, 2.808], [7.112, 4.023, 9.366], [10.13, 12.825, 4.648], [8.3, 1.051, 6.97], [4.845, 10.146, 13.954], [11.292, 11.497, 9.845], [1.051, 12.932, 7.66], [13.959, 13.06, 13.751], [0.716, 4.835, 4.908], [7.564, 13.104, 12.182], [13.845, 8.305, 3.324], [5.869, 6.304, 12.419], [4.201, 2.615, 6.737], [2.088, 8.246, 11.609], [13.243, 1.463, 2.288], [2.69, 1.736, 13.394], [11.487, 2.606, 6.03], [11.595, 10.872, 7.072], [6.801, 1.384, 13.378], [0.745, 8.538, 13.996], [10.978, 6.874, 6.145], [5.26, 3.107, 2.496], [13.355, 2.309, 12.241], [9.417, 3.009, 13.523], [10.523, 12.892, 0.878], [1.795, 12.52, 1.486], [11.161, 0.562, 11.97], [7.149, 11.593, 8.279], [4.309, 12.541, 8.085], [7.215, 1.095, 9.571], [7.673, 10.18, 10.645], [0.849, 8.655, 5.812], [6.13, 13.594, 5.303], [6.757, 7.014, 8.268], [7.812, 5.165, 5.363], [0.348, 4.925, 7.702], [1.466, 10.81, 10.706], [9.213, 1.48, 3.328], [9.005, 8.768, 13.571], [11.717, 10.407, 3.76], [3.776, 12.268, 4.249], [1.57, 4.734, 12.117], [4.274, 13.824, 0.062], [10.717, 4.144, 9.618], [13.08, 7.798, 9.714], [3.672, 9.37, 7.685], [4.295, 6.705, 7.015], [10.332, 8.327, 9.867], [0.905, 1.039, 9.147], [3.833, 12.18, 10.828], [0.16, 0.065, 5.298], [7.887, 4.851, 0.861], [8.099, 9.33, 5.846], [12.204, 10.933, 13.916], [7.969, 11.956, 0.581], [3.077, 4.421, 9.844], [9.282, 8.72, 3.381], [4.268, 9.66, 4.906], [12.176, 6.284, 12.98], [11.296, 0.102, 9.245], [6.253, 7.325, 2.477], [0.195, 11.912, 3.88], [0.729, 4.861, 1.261], [3.031, 1.802, 3.548]]}}, "run_times": ["a learned potential's quench at 0.5 K/ps in LAMMPS, 4 melts to a run, 4 runs (400 atoms): 3,941 to 5,256 s each on 4 vCPUs (AMD EPYC, Intel Xeon).", "a learned potential's quench of 6 small cells in LAMMPS (82 atoms): 263 s on 4 vCPUs (AMD EPYC).", "r²SCAN-D3 relaxation, 6 runs (78 to 83 atoms): 238 to 912 s each on 16 vCPUs (AMD EPYC, Intel Xeon).", "r²SCAN-D3 single point, 6 runs (78 to 83 atoms): 11 to 34 s each on 16 vCPUs (AMD EPYC, Intel Xeon).", "HSE06 single point, 6 runs (78 to 83 atoms): 42 to 105 s each on 16 vCPUs (AMD EPYC, Intel Xeon)."]}